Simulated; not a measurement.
{"formula": "Mg4As2O", "space_group": "I4/mmm", "property": "effective masses", "method": {"name": "r²SCAN without spin–orbit coupling or phonons, as the bare bands' conductivity masses, averaged over each edge's carriers at 300 K", "program": "The DFT code and BoltzTraP2 26.3.1", "known_error": "In our tests against HSE06 with spin–orbit coupling, r²SCAN's mean masses were 8% off for the electrons of 12 semiconductors and 13% off for the holes of nine, which were mostly too light."}, "notes": ["A carrier's mass is the harmonic mean over directions.", "The distance to the next band is the least at one k-point, among the states within 0.1 eV of the edge.", "Coordinates of k are in the reciprocal axes of the conventional cell.", "The remaining notes are on the crystal's structure and ground state.", "The gap in r²SCAN is typically 20 to 30% too narrow, by our tests."], "caution": "Some of these results are doubtful; see the notes after them.", "values": {"electron_mass_mₑ": 0.3, "electron_masses_by_direction_mₑ": {"in the ab plane": 0.35, "along c": 0.25}, "electron_density_of_states_mass_mₑ": 0.51, "effective_density_of_conduction_states_at_300_K_per_cm3": 9.1e+18, "conduction_bottom_at": "zone-boundary point k = (0.5, 0.5, 0)", "distance_to_the_next_conduction_band_eV": 1.59, "hole_mass_mₑ": 0.51, "hole_masses_by_direction_mₑ": {"in the ab plane": 0.57, "along c": 0.43}, "hole_density_of_states_mass_mₑ": 3.0, "effective_density_of_valence_states_at_300_K_per_cm3": 1.3e+20, "valence_top_at": "near k = (0.37, 0, 1)", "distance_to_the_next_valence_band_eV": 0.06}, "structure": {"cell": {"a": 4.089, "c": 13.769}, "sites": [["Mg", "4c", 0, 0.5, 0], ["Mg", "4e", 0, 0, 0.168], ["As", "4e", 0, 0, 0.3602], ["O", "2a", 0, 0, 0]], "relaxed_in": "r²SCAN", "starting_structure": "a guess, made by putting other elements into another crystal's structure, and relaxing or resizing it with learned potentials"}, "ground_state": {"method": "r²SCAN", "program": "dft", "energy_above_hull_meV_per_atom": 88, "magnetic_order": "none"}, "notes_on_the_results": {"notes": ["With spin–orbit coupling the valence top is at Γ, so the holes' masses may differ from these."]}, "run_times": {"this_property": ["r²SCAN single point with band energies, 5 runs (7 atoms, 72 k-points): from 4 s (bands at 1 k-point) to 10 s (bands at 256 k-points) on 4 vCPUs (AMD EPYC), summing to 38 s.", "r²SCAN single point with band energies, 2 runs (7 atoms, 72 k-points, bands at 320 k-points): 6 to 7 s each on 16 vCPUs (AMD EPYC).", "BoltzTraP2, band interpolation and Boltzmann transport (7 atoms, 4 bands, 782 irreducible k-points): 31 s on 4 vCPUs (Intel Xeon).", "Together these used 8.1 vCPU-minutes."]}}